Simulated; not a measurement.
{"property": "how strain changes a point defect's energies", "host": "crystalline InGaZnO4 with Ga and Zn ordered", "formula": "InGaZnO4", "defect": "an interstitial In", "symbol": "In_i", "method": "Plane-wave PAW DFT, in a supercell of 168 sites with one k-point away from Γ, Gaussian smearing of 0.01 eV and no symmetry, at 0 K and without vibrations, dispersion or spin–orbit coupling. Each charge starts from its own lowest site, structure and spin, which a search of many sites, rebonded shapes and random moves had found in r²SCAN and HSE06, without strain. HSE06 relaxed the atoms to 0.005 eV/Å without strain, and to 0.01 at each strain of the series. DD-r²SCAN and r²SCAN each moved the atoms again, without strain. Each method has its own lattice and elastic constants, and its cutoff's middle is 510 eV in HSE06, 570 eV in DD-r²SCAN and 570 eV in r²SCAN. DD-r²SCAN is a dielectric-dependent global hybrid on r²SCAN, whose 24.7% of exact exchange is the inverse of r²SCAN's optical permittivity. Each relaxed cell was searched for lower electronic states. A strained one starts from the unstrained structure and magnetic order, so another form may come lower under strain. Dipoles come from the stress less the perfect supercell's, averaged over the defect's own symmetry. Charged formation energies have Kumagai and Oba's correction, with r²SCAN's static permittivity and its slope in the strain. Their dipoles take the band edge's own slope, in place of the program's estimated offset.", "known_error": "Against measurements, and as a share of their mean size, HSE06 missed the volumes of 12 dopants in Si, Ge, GaAs and diamond by 20% on average, the pressure shifts of 16 levels in Si, Ge, GaAs and InP by 19%, and the traceless dipoles of 6 defects in Si and diamond by 26%, with every clear sign right. Most of those levels' shifts are largely the band's own. No other host was checked, and so no oxide or nitride.", "definitions": "Strain and stress are positive in tension. The conventional cell's a lies along x and its b in the plane of x and y, and tensors are listed as xx, yy, zz, yz, xz and xy. The elastic dipole is minus the formation energy's slope in the strain, with the atoms' chemical potentials fixed. The relaxation volume is that energy's slope in the pressure, where 1 Å³ is 6.24 meV/GPa. It's the crystal's change of volume at a fixed number of sites. An atom's listed neighbours are only its nearest, and may leave out bonds that are over about a tenth longer. A charged defect's values depend on where its electrons go, and have the Fermi level tied to the valence band's top unless they name the conduction band. Where a strain splits either edge, dipoles and slopes take its mean, while the series takes the highest valence state and the lowest conduction one. Under biaxial strain the crystal is a film on the named plane with a free face, and under uniaxial stress a bar along the named direction with free sides, both by linear elasticity. The values hold only for the printed form and its copies under the host's symmetry. Any form on an unlike site or along an unlike bond wasn't strained, though it can lie close in energy and have slopes of the other sign.", "notes": [], "host_crystal": {"space_group": "P2/m", "a_b_c_Å": {"HSE06": [5.751, 3.292, 8.862], "DD-r²SCAN": [5.718, 3.272, 8.774], "r²SCAN": [5.758, 3.296, 8.828]}, "β_in_HSE06_degrees": 103.1, "volume_per_atom_Å3": {"HSE06": 11.67, "DD-r²SCAN": 11.42, "r²SCAN": 11.65}, "bulk_modulus_GPa": {"HSE06": 171, "DD-r²SCAN": 189, "r²SCAN": 176}, "elastic_constants_in_HSE06_GPa": {"C11": 278, "C12": 146, "C13": 133, "C15": 8, "C22": 283, "C23": 132, "C25": -10, "C33": 206, "C35": 2, "C44": 73, "C46": -11, "C55": 71, "C66": 66}, "band_gap_eV": {"HSE06": 3.03, "DD-r²SCAN": 4.2, "r²SCAN": 1.79}, "gap_under_pressure_meV_per_GPa": {"HSE06": 23.1, "DD-r²SCAN": 23.0, "r²SCAN": 19.7}, "dipole_to_add_per_unit_charge_for_the_conduction_band_in_HSE06_eV": [6.1, 8.3, 1.0, 0.0, 0.0, 0.0]}, "states": [{"charge": 3, "net_spin_μB": 0, "structure_in_HSE06": {"point_group_within_0.1_Å": "-1", "in_words": "One Zn lies between the sites, with 4 O at 1.92 to 2.02 Å and 1 Zn at 2.39 Å. A second has the same distances. One In has 5 O at 2.02 to 2.20 Å and 1 Zn at 2.89 Å, and lies on a site of Zn, which in the perfect crystal has 5 neighbours at a mean 2.06 Å. A site of In, which in the perfect crystal has 6 neighbours at a mean 2.19 Å, is empty, with 2 O at 2.09 Å and 4 O at 2.25 to 2.37 Å from its middle. In all, the count of empty sites is 1, and that of guests and atoms off their own sites 4.", "nearest_atoms_Å": ["In 0.97 -1.72 3.12", "Zn -0.11 0.14 1.19", "Zn 0.11 -0.14 -1.17", "In -0.97 1.72 -3.10", "O -1.00 -1.70 -1.07", "O 1.01 1.70 1.10", "O -2.04 0.00 1.22", "O 2.04 0.00 -1.19", "O 0.14 -0.05 -3.19", "O -0.14 0.05 3.21", "O 0.13 3.40 -3.35", "O 0.94 -1.58 1.02", "O -0.93 1.58 -1.00", "O -3.00 1.65 -3.25", "O -0.81 1.63 -5.29"]}, "Bader_charges_and_volumes_in_HSE06": "Zn +1.26 e and 9.3 Å³; Zn +1.27 e and 9.3 Å³; In +1.94 e and 12.5 Å³; the perfect host's Ga +1.99 e and 8.0 Å³; the perfect host's In +1.98 e and 11.6 Å³; the perfect host's O -1.33 e and 13.1 Å³; the perfect host's Zn +1.35 e and 9.8 Å³", "elastic_dipole_eV": {"HSE06": [24.1, 14.5, 47.9, -1.1, 0.4, 0.9], "DD-r²SCAN": [25.7, 15.5, 50.7, -1.1, 0.0, 1.1], "r²SCAN": [25.8, 16.8, 50.1, -1.2, -0.7, 0.9]}, "relaxation_volume_Å3": {"HSE06": 32.1, "DD-r²SCAN": 30.1, "r²SCAN": 31.8}, "relaxation_volume_with_the_Fermi_level_at_the_conduction_band_Å3": {"HSE06": 43.2, "DD-r²SCAN": 41.2, "r²SCAN": 41.3}, "slopes_of_the_formation_energy": {"meV_per_%_of_biaxial_strain": {"(0 0 1)": {"HSE06": 231, "DD-r²SCAN": 212, "r²SCAN": 191}}, "meV_per_%_of_strain_under_uniaxial_stress": {"[1 0 0]": {"HSE06": 19, "DD-r²SCAN": 3, "r²SCAN": 4}}}}], "agreement_of_the_methods": "Each of the defect's volumes and slopes has 3 methods. Of the 4 that aren't close to zero, they agree on every sign, and their range is a median 12% of the largest size.", "series_in_HSE06": {"hydrostatic_pressure": {"volume_change_%": [-1.5, 0.0, 1.5], "pressure_GPa": [2.68, 0.0, -2.45], "band_gap_eV": [3.092, 3.032, 2.974], "charge_+3": {"change_in_formation_energy_meV": [518, 0, -499], "the_same_at_the_conduction_band_meV": [697, 0, -675], "mean_distance_from_In_to_its_5_nearest_O_Å": [2.083, 2.091, 2.1]}}, "biaxial_strain_on_(0 0 1)": {"strain_%": [-2.0, -1.0, 0.0, 1.0, 2.0], "stress_GPa": [-5.47, -2.64, 0.0, 2.47, 4.77], "volume_change_per_unit_strain": 0.71, "band_gap_eV": [3.303, 3.166, 3.032, 2.904, 2.783], "rise_of_the_valence_top_beyond_its_mean_slope_meV": [0, 0, 0, -1, -5], "charge_+3": {"change_in_formation_energy_meV": [-432, -224, 0, 226, 446], "the_same_at_the_conduction_band_meV": [380, 177, 0, -160, -302], "mean_distance_from_In_to_its_5_nearest_O_Å": [2.089, 2.09, 2.091, 2.093, 2.096]}}, "uniaxial_stress_along_[1 0 0]": {"strain_%": [-1.0, 0.0, 1.0], "stress_GPa": [-1.73, 0.0, 1.7], "volume_change_per_unit_strain": 0.24, "band_gap_eV": [3.063, 3.032, 3.002], "charge_+3": {"change_in_formation_energy_meV": [-20, 0, 12], "the_same_at_the_conduction_band_meV": [72, 0, -79], "mean_distance_from_In_to_its_5_nearest_O_Å": [2.09, 2.091, 2.092]}}}, "run_times": ["HSE06 relaxation and search for lower states of the perfect supercell, in the DFT code (168 atoms): 39 s on one H100.", "HSE06 relaxation and search for lower states, in the DFT code (169 atoms): 36 s on one H100.", "HSE06 relaxations and searches for lower states under strain of the perfect supercell, in the DFT code, 3 runs (168 atoms): 62 to 110 s each on one H200.", "HSE06 relaxations and searches for lower states under strain, in the DFT code (169 atoms): 197 s on one H100.", "DD-r²SCAN relaxation and search for lower states of the perfect supercell, in the DFT code (168 atoms): 48 s on one H200.", "DD-r²SCAN relaxation and search for lower states, in the DFT code (169 atoms): 42 s on one H200.", "r²SCAN relaxation and search for lower states of the perfect supercell, in the DFT code (168 atoms): 88 s on 16 vCPUs (AMD EPYC).", "r²SCAN relaxation and search for lower states, in the DFT code (169 atoms): 130 s on 16 vCPUs (AMD EPYC)."]}